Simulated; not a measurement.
{"material": "Fm-3m Al(110) on I-42d AgAlS₂(101)", "family": "metals on semiconductors and insulators", "design": {"substrate": "AgAlS2", "film": "Al", "fit": 1}, "method": "One abrupt interface between two stoichiometric slabs in vacuum, at 0 K, with the film strained to the substrate. Indices are on the axes of each space group's standard setting. Each crystal was relaxed beforehand in r²SCAN+rVV10 in VASP. The learned potential PET-MAD ranked its faces and endings, and with D3 chose the arrangement, and but for magnetic metals and some other magnets set the film's thinning and inner displacements and each slab's far face, which DFT holds as they are. r²SCAN+rVV10 in our DFT code (PAW, 480 eV, dipole correction) relaxed up to 6 Å on each side of the interface, and the same atoms of each slab alone, for up to three pairs of endings. The values are those of the pair with the highest work of separation less the cost of its two cuts, which is the potential's less what the bare slabs gain in DFT. Band edges are those of the unstrained bulk crystals in HSE06, plus any spin–orbit shift from r²SCAN in VASP, lined up by the atoms' potentials in each slab's middle, and followed to the interface along any field there.", "check_against_measurements": {"summary": "The barriers were compared with published measurements on 249 pairs, whatever face was measured and with a pair's two barriers related by its measured gap, and were 0.45 eV off for electrons and 0.53 for holes (root mean square), with the largest misses on wide gaps. Their differences between two substrates under one metal beat predicting none, though for electrons only narrowly without the gaps of over 5 eV, but those between two metals on one substrate didn't: they were 0.44 eV off against 0.38, though 70% of those measured at 0.2 eV or more had the right sign. The works were compared with those of 62 pairs, mostly from liquid drops on ceramics or glass and then raised by 28% (the median by which the solid metals' calculated surface energies exceed their liquids' measured surface tensions), and were 0.76 J/m² too high on average, most of all on nitrides, SiC and diamond, and their differences were worse than predicting none (1.04 against 0.54 J/m²). The dipole is unchecked. Where two metals' barriers were calculated to differ by 0.65 eV or more, the measured difference was typically a third of that, so a ranking of metals is the calculation's, and may not hold in real contacts. The 25 electron barriers that were calculated at 0.6 eV or less, with 1.5 eV or more for holes, were 0.5 eV too low on average. About a fifth of the library was added after this comparison: most of its magnets, ordered alloys and semimetals, every crystal of over 24 atoms, and those with Pr, Nd or a noble gas. Eleven electron barriers with those metals, seven of them Cr's, were then 0.77 eV off, or 0.43 without Cr on BN, which was 2.2 eV too low. Three more were stopped unfinished.", "properties": {"electron barrier": {"bar": "missed, with an error in a change of substrate of 0.63 eV, against a bar of 0.40 and 1.31 for predicting no change", "least_change_taken_as_resolved": "0.65 eV"}, "hole barrier": {"bar": "missed, with an error in a change of substrate of 0.80 eV, against a bar of 0.40 and 1.71 for predicting no change", "least_change_taken_as_resolved": "0.8 eV"}}, "failed": {"a barrier's change between two metals on one substrate": "an error of 0.44 eV, against a bar of 0.40 and 0.38 for predicting no change", "work of separation": "an error in a change of 1.04 J/m², against a bar of 0.45 and 0.54 for predicting no change"}}, "known_limit": "Against measurements of liquid metals on crystals with a gap, this method's works of separation did worse than predicting no change. They are those of ideal, clean faces, and can be many times the measured ones, above all on diamond, SiC and nitrides. Our DFT code often warns that a k-mesh, which is shifted off Γ, lacks the crystal's symmetry. For 107 bulk crystals with that warning, the HSE06 gaps were within 0.1 eV of VASP's. Its effect on the slabs is untested.", "warnings": ["Nothing tests how far the two crystals would react in time, or whether this interface could be grown. Other faces, endings or oxygen contents can give very different values."], "caution": "Some of these results are doubtful; see the notes after them.", "substrate": {"formula": "AgAlS2", "space_group": "I-42d", "lattice_lengths_A": [5.707, 5.707, 10.278], "face": "(101)", "cells_in_the_ending": 1, "outer_planes_before_relaxing": "Ag, S at 0.6 Å, Ag at 1.2 Å, S at 2.1 Å", "on_the_relaxed_bare_face": "each element's outermost atom lies at a depth of 0.0 Å for S, 0.4 Å for Ag and 2.0 Å for Al", "hse06_gap_eV": 3.19, "r2scan_rvv10_gap_without_spin_orbit_coupling_eV": 2.51, "spin_orbit_coupling_included": true, "bare_ionisation_energy_eV": 6.64, "bare_electron_affinity_eV": 3.44}, "film": {"formula": "Al", "space_group": "Fm-3m", "lattice_lengths_A": [3.978, 3.978, 3.978], "face": "(110)", "cells_in_the_ending": 1, "outer_planes_before_relaxing": "Al, Al at 1.4 Å, Al at 2.8 Å", "note": "The lattice lengths are the unstrained crystal's, and the bare levels the strained film's.", "bare_work_function_eV": 4.21}, "fit": "6 cells of Al(110) on 2 of AgAlS₂(101), with [1-10] along [010], in 67.1 Å² and 118 atoms; the film is strained by +1.5% and −1.5% in the plane and +0.4% along its normal", "values": {"electron_barrier_eV": 1.43, "hole_barrier_eV": 1.76, "work_of_separation_J_per_m2": 1.36, "shortest_distance_across_A": 2.29, "interface_dipole_eV": -0.67}, "standard_errors": {}, "definitions": {"electron_barrier_eV": "The substrate's conduction edge less the Fermi level.", "hole_barrier_eV": "The Fermi level less the substrate's valence edge.", "work_of_separation_J_per_m2": "The energy to part the interface into two relaxed slabs, with the film still strained.", "shortest_distance_across_A": "The shortest distance between an atom of the substrate and one of the film.", "interface_dipole_eV": "How far joining raises the film's levels against the substrate's, from where a common vacuum level puts them."}, "search": ["the learned potential PET-MAD, with D3's dispersion, relaxed 32 placings of 2 pairs of endings, and has a work of separation of 1.49 J/m² for this one", "AgAlS₂ ends, before relaxing and in one cell of its face, in Ag, S at 0.6 Å, Ag at 1.2 Å, S at 2.1 Å"], "other_endings": ["in the same DFT with AgAlS₂ ending in S, Al at 0.4 Å, S at 1.0 Å, Al at 1.7 Å, which ranks 0.52 J/m² behind: electron barrier 1.15 eV, hole barrier 2.04 eV, dipole −0.73 eV and work of separation 0.84 J/m², with a bare ionisation energy of 6.98 eV for AgAlS₂ and Al–S nearest across (its joined cell's furthest atom, of S, moved 0.43 Å)"], "bonding": "shortest distance across 2.29 Å (Al–S, the film's atom first); contacts within 1.17 times their covalent radii and 0.7 Å of both atoms' shortest: Al–S 4.5 per nm² at 2.29–2.43 Å, Al–Ag 20.9 per nm² at 2.52–2.89 Å", "structure": {"cell_A": [[5.708, 0.0, 0.0], [0.0, 11.756, 0.0], [0.0, 0.0, 44.8]], "symbols": "S Al S Al S Ag S Ag S Al S Al S Ag S Ag S Al S Al S Ag S Ag S Al S Al S Ag S Ag S Al S Al S Ag S Ag S Al S Al S Ag S Ag S Al S Al S Ag S Ag S Al S Al S Ag S Ag Al Al Al Al Al Al Al Al Al Al Al Al Al Al Al Al Al Al Al Al Al Al Al Al Al Al Al Al Al Al Al Al Al Al Al Al Al Al Al Al Al Al Al Al Al Al Al Al Al Al Al Al Al Al", "substrate_atoms": 64, "positions_from_the_learned_potential_A": [[4.21, 0.35, 6.63], [3.22, 1.97, 7.64], [4.09, 3.97, 7.43], [2.83, 5.67, 8.18], [1.32, 1.6, 8.7], [5.57, 3.59, 9.44], [1.69, 5.25, 10.11], [2.86, 1.19, 10.69], [4.28, 3.14, 11.58], [2.85, 4.83, 11.98], [1.18, 0.77, 12.6], [0.0, 2.58, 13.23], [1.43, 4.28, 13.63], [2.85, 0.34, 14.47], [4.53, 2.15, 15.1], [2.85, 3.97, 15.72], [1.43, 0.03, 16.57], [0.0, 1.72, 16.97], [1.18, 3.54, 17.59], [0.0, 5.35, 18.22], [4.28, 1.17, 18.62], [2.85, 3.11, 19.46], [4.53, 4.92, 20.09], [5.55, 0.72, 20.8], [1.37, 2.71, 21.44], [5.7, 4.42, 21.93], [4.02, 0.27, 22.81], [2.84, 2.17, 23.06], [4.21, 3.9, 23.56], [0.42, 11.28, 25.53], [1.4, 1.84, 24.76], [0.16, 3.98, 25.68], [1.36, 6.23, 6.63], [0.36, 7.85, 7.64], [1.23, 9.85, 7.43], [5.68, 11.55, 8.18], [4.17, 7.48, 8.7], [2.72, 9.46, 9.44], [4.54, 11.13, 10.11], [0.01, 7.07, 10.69], [1.43, 9.01, 11.58], [0.0, 10.71, 11.98], [4.03, 6.64, 12.6], [2.85, 8.46, 13.23], [4.28, 10.15, 13.63], [0.0, 6.21, 14.47], [1.68, 8.03, 15.1], [5.71, 9.85, 15.72], [4.28, 5.91, 16.57], [2.85, 7.6, 16.97], [4.03, 9.42, 17.59], [2.85, 11.23, 18.22], [1.43, 7.05, 18.62], [0.0, 8.99, 19.46], [1.68, 10.8, 20.09], [2.79, 6.68, 20.72], [4.24, 8.61, 21.5], [2.81, 10.3, 21.98], [1.17, 6.22, 22.62], [5.66, 8.06, 23.17], [1.37, 9.72, 23.61], [2.53, 5.58, 24.68], [4.4, 7.67, 25.01], [3.37, 11.55, 25.69], [1.8, 1.84, 38.17], [3.22, 11.63, 36.85], [1.8, 9.67, 35.38], [3.22, 11.63, 34.0], [1.8, 1.84, 32.56], [3.23, 11.63, 31.18], [1.8, 1.83, 29.78], [3.25, 11.6, 28.4], [1.93, 1.88, 27.0], [1.8, 9.68, 38.17], [3.22, 7.72, 36.85], [1.8, 5.76, 35.38], [3.22, 7.72, 34.0], [1.8, 9.68, 32.56], [3.23, 7.72, 31.16], [1.79, 9.68, 29.77], [3.21, 7.72, 28.38], [1.83, 9.63, 27.03], [1.8, 5.76, 38.17], [3.22, 3.8, 36.85], [1.8, 1.84, 35.38], [3.22, 3.8, 34.0], [1.8, 5.76, 32.56], [3.22, 3.8, 31.15], [1.79, 5.74, 29.77], [3.26, 3.82, 28.31], [1.71, 5.74, 27.04], [4.65, 1.84, 38.17], [0.37, 11.63, 36.85], [4.65, 9.67, 35.38], [0.37, 11.63, 34.0], [4.65, 1.84, 32.56], [0.37, 11.64, 31.16], [4.65, 1.83, 29.77], [0.39, 11.64, 28.33], [4.68, 1.8, 27.02], [4.65, 9.68, 38.17], [0.37, 7.72, 36.85], [4.65, 5.76, 35.38], [0.37, 7.72, 34.0], [4.65, 9.68, 32.56], [0.37, 7.71, 31.14], [4.67, 9.69, 29.72], [0.36, 7.71, 28.32], [4.63, 9.38, 26.66], [4.65, 5.76, 38.17], [0.37, 3.8, 36.85], [4.65, 1.84, 35.38], [0.37, 3.8, 34.0], [4.65, 5.76, 32.56], [0.37, 3.8, 31.18], [4.66, 5.74, 29.74], [0.36, 3.77, 28.37], [4.53, 5.98, 26.74]], "relaxed_positions_A": [[4.21, 0.35, 6.63], [3.22, 1.97, 7.64], [4.09, 3.97, 7.43], [2.83, 5.67, 8.18], [1.32, 1.6, 8.7], [5.57, 3.59, 9.44], [1.69, 5.25, 10.11], [2.86, 1.19, 10.69], [4.28, 3.14, 11.58], [2.85, 4.83, 11.98], [1.18, 0.77, 12.6], [0.0, 2.58, 13.23], [1.43, 4.28, 13.63], [2.85, 0.34, 14.47], [4.53, 2.15, 15.1], [2.85, 3.97, 15.72], [1.43, 0.03, 16.57], [0.0, 1.72, 16.97], [1.18, 3.54, 17.59], [0.0, 5.35, 18.22], [4.28, 1.17, 18.62], [2.85, 3.11, 19.46], [4.53, 4.92, 20.09], [5.54, 0.71, 20.82], [1.38, 2.69, 21.44], [5.7, 4.4, 21.93], [4.03, 0.27, 22.82], [2.84, 2.16, 23.08], [4.21, 3.9, 23.55], [0.45, 11.24, 25.55], [1.36, 1.86, 24.76], [0.12, 4.03, 25.68], [1.36, 6.23, 6.63], [0.36, 7.85, 7.64], [1.23, 9.85, 7.43], [5.68, 11.55, 8.18], [4.17, 7.48, 8.7], [2.72, 9.46, 9.44], [4.54, 11.13, 10.11], [0.01, 7.07, 10.69], [1.43, 9.01, 11.58], [0.0, 10.71, 11.98], [4.03, 6.64, 12.6], [2.85, 8.46, 13.23], [4.28, 10.15, 13.63], [0.0, 6.21, 14.47], [1.68, 8.03, 15.1], [5.71, 9.85, 15.72], [4.28, 5.91, 16.57], [2.85, 7.6, 16.97], [4.03, 9.42, 17.59], [2.85, 11.23, 18.22], [1.43, 7.05, 18.62], [0.0, 8.99, 19.46], [1.68, 10.8, 20.09], [2.78, 6.67, 20.73], [4.24, 8.61, 21.49], [2.82, 10.31, 21.97], [1.16, 6.2, 22.62], [5.67, 8.06, 23.13], [1.37, 9.72, 23.58], [2.55, 5.62, 24.69], [4.41, 7.67, 24.97], [3.39, 11.48, 25.76], [1.79, 1.82, 38.29], [3.22, 11.62, 36.96], [1.79, 9.66, 35.49], [3.22, 11.62, 34.12], [1.79, 1.82, 32.68], [3.23, 11.62, 31.29], [1.79, 1.83, 29.82], [3.23, 11.61, 28.44], [1.91, 1.86, 26.99], [1.79, 9.66, 38.29], [3.22, 7.7, 36.96], [1.79, 5.74, 35.49], [3.22, 7.7, 34.12], [1.79, 9.66, 32.68], [3.23, 7.71, 31.27], [1.78, 9.69, 29.83], [3.21, 7.71, 28.46], [1.83, 9.57, 27.05], [1.79, 5.74, 38.29], [3.22, 3.78, 36.96], [1.79, 1.82, 35.49], [3.22, 3.78, 34.12], [1.79, 5.74, 32.68], [3.2, 3.78, 31.26], [1.77, 5.72, 29.82], [3.23, 3.81, 28.35], [1.71, 5.78, 27.05], [4.64, 1.82, 38.29], [0.36, 11.62, 36.96], [4.64, 9.66, 35.49], [0.36, 11.62, 34.12], [4.64, 1.82, 32.68], [0.36, 11.63, 31.27], [4.64, 1.83, 29.82], [0.39, 11.63, 28.35], [4.65, 1.81, 27.05], [4.64, 9.66, 38.29], [0.36, 7.7, 36.96], [4.64, 5.74, 35.49], [0.36, 7.7, 34.12], [4.64, 9.66, 32.68], [0.35, 7.7, 31.26], [4.66, 9.7, 29.79], [0.35, 7.7, 28.41], [4.64, 9.3, 26.67], [4.64, 5.74, 38.29], [0.36, 3.78, 36.96], [4.64, 1.82, 35.49], [0.36, 3.78, 34.12], [4.64, 5.74, 32.68], [0.37, 3.78, 31.28], [4.64, 5.71, 29.81], [0.35, 3.77, 28.37], [4.53, 6.02, 26.76]], "largest_force_eV_per_A": 0.013}, "notes_on_the_results": {"warnings": ["The joined cell has rearranged, moving an atom of Ag in AgAlS₂ by 2.0 Å, and another search could end elsewhere."]}, "run_times": ["structure search with the learned potential PET-MAD and D3 (118 atoms): 225 s on 16 vCPUs (Intel Xeon).", "r²SCAN+rVV10 potentials and edges of a bulk crystal in our DFT code (8 atoms): 5 s on 16 vCPUs (AMD EPYC).", "HSE06 band edges of a bulk crystal in our DFT code (8 atoms): 9 s on 16 vCPUs (AMD EPYC).", "r²SCAN+rVV10 relaxation of a slab in our DFT code, 5 runs (54 to 118 atoms): 45 to 299 s each on 16 vCPUs (AMD EPYC).", "r²SCAN+rVV10 single point of a slab in our DFT code, 5 runs (54 to 118 atoms): 42 to 209 s each on 16 vCPUs (AMD EPYC)."]}